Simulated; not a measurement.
{"formula": "AuTa2F12", "space_group": "P-1", "property": "magnetic ground state among collinear orders", "method": {"name": "r²SCAN+rVV10", "program": "dft", "known_error": "On insulators without a U in our tests, it told rightly whether a magnet has a net moment or is an antiferromagnet in 124 of 135, missed measured ordered moments by 0.4 μB on average, and gave an order to 9 of 22 that really have none. Its competing phases and elements may have used one too. Put on one zero, their energies agreed within 0.13 meV per atom in nine of ten, but about one magnetic run in fifty ended in another state."}, "notes": ["The moments are spins alone, and a site's is that within a sphere whose radius is about 0.4 of its atom's shortest bond.", "A label such as F3 counts that element's sites, in the structure's order.", "The values with spin–orbit coupling rest on a further run, with no atom moved and the spins started along c. All the others leave it out.", "Without a U, the gap in r²SCAN+rVV10 of a compound with moments on an open d shell can be several times too narrow.", "With spin–orbit coupling a gap in r²SCAN+rVV10 is usually too narrow, so it needn't be nearer the real one than the gap without."], "caution": "Some of these results are doubtful; see the notes after them.", "values": {"magnetic_order": "ferromagnetic", "kind_of_order_is_decided_in_this_method": false, "net_moment_μB_per_formula_unit": 1.0, "magnetisation_T": 0.055, "site_moments_μB": {"Au": 0.62, "F3": 0.07, "F5": 0.08}, "with_spin_orbit": {"sizes_of_spin_moments_μB": {"Au": 0.59}, "net_spin_moment_μB_per_formula_unit": 0.96}, "without_it_on_the_same_k_points": {"sizes_of_spin_moments_μB": {"Au": 0.62}, "net_spin_moment_μB_per_formula_unit": 1.0}}, "structure": {"cell": {"a": 4.973, "b": 5.268, "c": 8.708, "alpha": 78.97, "beta": 89.99, "gamma": 72.15}, "sites": [["Au", "1a", 0, 0, 0], ["Ta", "2i", 0.2435, 0.5437, 0.7199], ["F", "2i", 0.1289, 0.2311, 0.2755], ["F", "2i", 0.1563, 0.2929, 0.6229], ["F", "2i", 0.179, 0.3136, 0.9226], ["F", "2i", 0.3284, 0.754, 0.5438], ["F", "2i", 0.3141, 0.7672, 0.8703], ["F", "2i", 0.372, 0.6558, 0.2253]], "relaxed_in": "r²SCAN+rVV10", "starting_structure": "a guess, made by putting other elements into another crystal's structure, and relaxing or resizing it with learned potentials"}, "ground_state": {"method": "r²SCAN+rVV10", "program": "dft", "energy_above_hull_meV_per_atom": 19}, "notes_on_the_results": {"notes": ["The lowest orders that were compared lie within 1 meV per magnetic atom of each other, so in this method the crystal would order only below about 10 K, if at all, unless other pairs of spins couple more strongly.", "The magnetic order is undecided, since the lowest states are too close to rank with confidence. One of them has opposed spins and no net moment, and the values are for another.", "This is the lowest state found from 13 collinear starts. With the full k-points, and relaxed only where that promised a gain, the best other state, in which the share of Au–Au pairs that are opposed is none at 4.97 Å, none at 5.27 Å and all at 8.71 Å, lies within 0.1 meV per Au of it."]}}